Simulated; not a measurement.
{"series": "added HX (6.2 per nm², or 8/9 for each (1×1) cell of the unreconstructed face), on hydroxylated anatase TiO₂(001), with 4.7 terminal OH per nm²", "what_changes": "the halogen X", "about": "These values are gathered from the members' own records, and the series may have further members that aren't given here. A pair of members is compared in the methods that have both. The methods disagree on it if two put it in opposite orders, each by more than any stated margin, and it's otherwise too close to tell if one is within that margin. Signs are counted likewise. A percentage is null where the mean size is within the margin. Agreement between methods doesn't show that they're right.", "quantities": [{"quantity": "the mean energy of HX(g) → HX(surface, split or whole), in eV", "methods_and_checks": ["r²SCAN+rVV10, on the lowest structures that a search on learned potentials and DFT's relaxations found. A mean or a change counts from the starting surface. RPBE, rev-vdW-DF2 and HSE06 are single points on the r²SCAN+rVV10 structures and lattice, and of those only rev-vdW-DF2 has dispersion. The cell keeps the untreated lattice, so a modified layer can be strained. Energies have no zero-point, thermal or spin–orbit terms, and none is a barrier. These values haven't been checked against measurements."], "members": [{"member": "F", "note": "Back bonds broken in the cell: 3. Added atoms that lie beneath a neighbour, other than H on N, O or a halogen: 0. Still whole: 0 of the 8 HF. Formed, and still on the surface: 6 H₂O (4 bonded to an atom of the surface).", "r²SCAN+rVV10": -1.32, "RPBE": -0.66, "rev-vdW-DF2": -1.11, "HSE06": -1.0}, {"member": "Cl", "note": "The added atoms lie on the surface, and break none of its back bonds. Still whole: 1 of the 8 HCl. Formed, and still on the surface: 3 H₂O (3 bonded to an atom of the surface) and 1 H₃O⁺.", "r²SCAN+rVV10": -0.92, "RPBE": -0.17, "rev-vdW-DF2": -0.75, "HSE06": -0.58}], "agreement": {"margin": 0.03, "all methods": {"on_each_member's_sign": {"agree": 2, "disagree": 0}, "on_each_pair's_order": {"agree": 1, "disagree": 0}}, "RPBE against r²SCAN+rVV10": {"on_each_member's_sign": {"agree": 2, "disagree": 0}, "on_each_pair's_order": {"agree": 1, "disagree": 0}, "mean_difference": 0.705, "mean_absolute_difference_as_percent_of_the_mean_size": 62.9, "mean_absolute_difference_in_changes_between_members_as_percent_of_their_mean_size": 22.5}, "rev-vdW-DF2 against r²SCAN+rVV10": {"on_each_member's_sign": {"agree": 2, "disagree": 0}, "on_each_pair's_order": {"agree": 1, "disagree": 0}, "mean_difference": 0.19, "mean_absolute_difference_as_percent_of_the_mean_size": 17.0, "mean_absolute_difference_in_changes_between_members_as_percent_of_their_mean_size": 10.0}, "HSE06 against r²SCAN+rVV10": {"on_each_member's_sign": {"agree": 2, "disagree": 0}, "on_each_pair's_order": {"agree": 1, "disagree": 0}, "mean_difference": 0.33, "mean_absolute_difference_as_percent_of_the_mean_size": 29.5, "mean_absolute_difference_in_changes_between_members_as_percent_of_their_mean_size": 5.0}}}, {"quantity": "the rise of the vacuum level over the slab's inside, in eV", "methods_and_checks": [{"for": ["F"], "about": "r²SCAN+rVV10, on the lowest structures that a search on learned potentials and DFT's relaxations found. A mean or a change counts from the starting surface. RPBE, rev-vdW-DF2 and HSE06 are single points on the r²SCAN+rVV10 structures and lattice, and of those only rev-vdW-DF2 has dispersion. The cell keeps the untreated lattice, so a modified layer can be strained. Energies have no zero-point, thermal or spin–orbit terms, and none is a barrier. These values haven't been checked against measurements. A rebuilt layer's shift of levels depends on the structure that its search ended in, which all the methods share. In 76 such layers a second search moved it by a mean 22% (0.24 eV) in r²SCAN+rVV10, and by up to 2 eV, with a change of sign. It moved 78 plain overlayers' shifts by a mean 4%, and seven of those by 0.05 to 0.5 eV."}, {"for": ["Cl"], "about": "r²SCAN+rVV10, on the lowest structures that a search on learned potentials and DFT's relaxations found. A mean or a change counts from the starting surface. RPBE, rev-vdW-DF2 and HSE06 are single points on the r²SCAN+rVV10 structures and lattice, and of those only rev-vdW-DF2 has dispersion. The cell keeps the untreated lattice, so a modified layer can be strained. Energies have no zero-point, thermal or spin–orbit terms, and none is a barrier. These values haven't been checked against measurements."}], "members": [{"member": "F", "r²SCAN+rVV10": -0.49, "RPBE": -0.43, "rev-vdW-DF2": -0.43, "HSE06": -0.52}, {"member": "Cl", "r²SCAN+rVV10": 0.2, "RPBE": 0.27, "rev-vdW-DF2": 0.19, "HSE06": 0.13}], "agreement": {"margin": 0.03, "all methods": {"on_each_member's_sign": {"agree": 2, "disagree": 0}, "on_each_pair's_order": {"agree": 1, "disagree": 0}}, "RPBE against r²SCAN+rVV10": {"on_each_member's_sign": {"agree": 2, "disagree": 0}, "on_each_pair's_order": {"agree": 1, "disagree": 0}, "mean_difference": 0.065, "mean_absolute_difference_as_percent_of_the_mean_size": 18.8, "mean_absolute_difference_in_changes_between_members_as_percent_of_their_mean_size": 1.4}, "rev-vdW-DF2 against r²SCAN+rVV10": {"on_each_member's_sign": {"agree": 2, "disagree": 0}, "on_each_pair's_order": {"agree": 1, "disagree": 0}, "mean_difference": 0.025, "mean_absolute_difference_as_percent_of_the_mean_size": 10.1, "mean_absolute_difference_in_changes_between_members_as_percent_of_their_mean_size": 10.1}, "HSE06 against r²SCAN+rVV10": {"on_each_member's_sign": {"agree": 2, "disagree": 0}, "on_each_pair's_order": {"agree": 1, "disagree": 0}, "mean_difference": -0.05, "mean_absolute_difference_as_percent_of_the_mean_size": 14.5, "mean_absolute_difference_in_changes_between_members_as_percent_of_their_mean_size": 5.8}}}, {"quantity": "the energy to take off TiX₄(g), in eV", "methods_and_checks": ["r²SCAN+rVV10. Each value is one local removal from the lowest structure that a search found, with ligands from within 5 Å. What stays behind was only relaxed, so a value is an upper bound, and can jump by several eV between members with the atom that was within reach and how well its hole heals. All the methods share those structures, so their agreement doesn't make such a jump a trend in etching. None has been checked against a measurement. RPBE, rev-vdW-DF2 and HSE06 are single points on the r²SCAN+rVV10 structures and lattice, and of those only rev-vdW-DF2 has dispersion. The cell keeps the untreated lattice, so a modified layer can be strained. Energies have no zero-point, thermal or spin–orbit terms, and none is a barrier."], "members": [{"member": "F", "note": "Bonds cut: 4 Ti–O and 4 Ti–F. It had 2 of its 4 ligands, and took 2 from other atoms.", "r²SCAN+rVV10": 3.9, "RPBE": 1.11, "rev-vdW-DF2": 3.05, "HSE06": 2.73}, {"member": "Cl", "note": "Bonds cut: 5 Ti–O, 3 Ti–Cl and 1 Cl–H. It had 1 of its 4 ligands, and took 3 from other atoms.", "r²SCAN+rVV10": 2.84, "RPBE": 0.07, "rev-vdW-DF2": 2.25, "HSE06": 1.64}], "agreement": {"margin": 0.03, "all methods": {"on_each_member's_sign": {"agree": 2, "disagree": 0}, "on_each_pair's_order": {"agree": 1, "disagree": 0}}, "RPBE against r²SCAN+rVV10": {"on_each_member's_sign": {"agree": 2, "disagree": 0}, "on_each_pair's_order": {"agree": 1, "disagree": 0}, "mean_difference": -2.78, "mean_absolute_difference_as_percent_of_the_mean_size": 82.5, "mean_absolute_difference_in_changes_between_members_as_percent_of_their_mean_size": 1.9}, "rev-vdW-DF2 against r²SCAN+rVV10": {"on_each_member's_sign": {"agree": 2, "disagree": 0}, "on_each_pair's_order": {"agree": 1, "disagree": 0}, "mean_difference": -0.72, "mean_absolute_difference_as_percent_of_the_mean_size": 21.4, "mean_absolute_difference_in_changes_between_members_as_percent_of_their_mean_size": 24.5}, "HSE06 against r²SCAN+rVV10": {"on_each_member's_sign": {"agree": 2, "disagree": 0}, "on_each_pair's_order": {"agree": 1, "disagree": 0}, "mean_difference": -1.19, "mean_absolute_difference_as_percent_of_the_mean_size": 35.2, "mean_absolute_difference_in_changes_between_members_as_percent_of_their_mean_size": 2.8}}}, {"quantity": "the energy to take off H₂O(g), in eV", "methods_and_checks": ["r²SCAN+rVV10. Each value is one local removal from the lowest structure that a search found, with ligands from within 5 Å. What stays behind was only relaxed, so a value is an upper bound, and can jump by several eV between members with the atom that was within reach and how well its hole heals. All the methods share those structures, so their agreement doesn't make such a jump a trend in etching. None has been checked against a measurement. RPBE, rev-vdW-DF2 and HSE06 are single points on the r²SCAN+rVV10 structures and lattice, and of those only rev-vdW-DF2 has dispersion. The cell keeps the untreated lattice, so a modified layer can be strained. Energies have no zero-point, thermal or spin–orbit terms, and none is a barrier."], "members": [{"member": "F", "note": "Bonds cut: none. It had 2 of its 2 ligands already.", "r²SCAN+rVV10": 0.95, "RPBE": 0.4, "rev-vdW-DF2": 0.85, "HSE06": 0.68}, {"member": "Cl", "note": "Bonds cut: 1 Ti–O. It had 2 of its 2 ligands already.", "r²SCAN+rVV10": 0.83, "RPBE": -0.04, "rev-vdW-DF2": 0.63, "HSE06": 0.49}], "agreement": {"margin": 0.03, "all methods": {"on_each_member's_sign": {"agree": 1, "disagree": 1}, "on_each_pair's_order": {"agree": 1, "disagree": 0}}, "RPBE against r²SCAN+rVV10": {"on_each_member's_sign": {"agree": 1, "disagree": 1}, "on_each_pair's_order": {"agree": 1, "disagree": 0}, "mean_difference": -0.71, "mean_absolute_difference_as_percent_of_the_mean_size": 79.8, "mean_absolute_difference_in_changes_between_members_as_percent_of_their_mean_size": 266.7}, "rev-vdW-DF2 against r²SCAN+rVV10": {"on_each_member's_sign": {"agree": 2, "disagree": 0}, "on_each_pair's_order": {"agree": 1, "disagree": 0}, "mean_difference": -0.15, "mean_absolute_difference_as_percent_of_the_mean_size": 16.9, "mean_absolute_difference_in_changes_between_members_as_percent_of_their_mean_size": 83.3}, "HSE06 against r²SCAN+rVV10": {"on_each_member's_sign": {"agree": 2, "disagree": 0}, "on_each_pair's_order": {"agree": 1, "disagree": 0}, "mean_difference": -0.305, "mean_absolute_difference_as_percent_of_the_mean_size": 34.3, "mean_absolute_difference_in_changes_between_members_as_percent_of_their_mean_size": 58.3}}}]}